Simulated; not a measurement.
{"series": "The (110) films of W (bcc), with H on the upper face", "what_changes": "the thickness", "about": "These values are gathered from the members' own records, and the series may have further members that aren't given here. A pair of members is compared in the methods that have both. The methods disagree on it if two put it in opposite orders, each by more than any stated margin, and it's otherwise too close to tell if one is within that margin. Signs are counted likewise. A percentage is null where the mean size is within the margin. Agreement between methods doesn't show that they're right.", "quantities": [{"quantity": "the ballistic conductance per area along [1-1-1], in 1/(fΩ m²)", "methods_and_checks": ["Plane-wave DFT in VASP, for perfect, free-standing cuts through the crystal, relaxed in r²SCAN, and scaled to each other method's lattice. The cover has one atom in every 2 repeats of the bare film, or 7.0 per nm². It's perfectly ordered, so it changes the bands but scatters nothing. Its atoms lie 3.2 Å apart, in rows that are 4.5 Å apart and run at 55° to [1-1-1] and 0° to [001]. PBEsol+SOC has spin–orbit coupling. Sizes are nominal. The ballistic conductance counts the open channels at 300 K, and isn't a resistivity. It hasn't been checked against measurements."], "members": [{"member": "0.67 nm, of W6H", "r²SCAN": 1.14, "PBEsol": 1.2, "RPBE": 1.15, "PBEsol+SOC": 1.07}, {"member": "1.12 nm, of W10H", "r²SCAN": 1.02, "PBEsol": 1.1, "RPBE": 1.03, "PBEsol+SOC": 0.97}], "agreement": {"margin": 0.03, "all methods": {"on_each_member's_sign": {"agree": 2, "disagree": 0}, "on_each_pair's_order": {"agree": 1, "disagree": 0}}, "PBEsol against r²SCAN": {"on_each_member's_sign": {"agree": 2, "disagree": 0}, "on_each_pair's_order": {"agree": 1, "disagree": 0}, "mean_difference": 0.07, "mean_absolute_difference_as_percent_of_the_mean_size": 6.5, "mean_absolute_difference_in_changes_between_members_as_percent_of_their_mean_size": 16.7}, "RPBE against r²SCAN": {"on_each_member's_sign": {"agree": 2, "disagree": 0}, "on_each_pair's_order": {"agree": 1, "disagree": 0}, "mean_difference": 0.01, "mean_absolute_difference_as_percent_of_the_mean_size": 0.9, "mean_absolute_difference_in_changes_between_members_as_percent_of_their_mean_size": 0.0}, "PBEsol+SOC against r²SCAN": {"on_each_member's_sign": {"agree": 2, "disagree": 0}, "on_each_pair's_order": {"agree": 1, "disagree": 0}, "mean_difference": -0.06, "mean_absolute_difference_as_percent_of_the_mean_size": 5.6, "mean_absolute_difference_in_changes_between_members_as_percent_of_their_mean_size": 16.7}}}, {"quantity": "the ballistic conductance per area along [001], in 1/(fΩ m²)", "methods_and_checks": ["Plane-wave DFT in VASP, for perfect, free-standing cuts through the crystal, relaxed in r²SCAN, and scaled to each other method's lattice. The cover has one atom in every 2 repeats of the bare film, or 7.0 per nm². It's perfectly ordered, so it changes the bands but scatters nothing. Its atoms lie 3.2 Å apart, in rows that are 4.5 Å apart and run at 55° to [1-1-1] and 0° to [001]. PBEsol+SOC has spin–orbit coupling. Sizes are nominal. The ballistic conductance counts the open channels at 300 K, and isn't a resistivity. It hasn't been checked against measurements."], "members": [{"member": "0.67 nm, of W6H", "r²SCAN": 1.09, "PBEsol": 1.13, "RPBE": 1.07, "PBEsol+SOC": 0.955}, {"member": "1.12 nm, of W10H", "r²SCAN": 1.0, "PBEsol": 1.08, "RPBE": 1.04, "PBEsol+SOC": 0.965}], "agreement": {"margin": 0.03, "all methods": {"on_each_member's_sign": {"agree": 2, "disagree": 0}, "on_each_pair's_order": {"agree": 0, "disagree": 0, "too_close_to_tell": 1}}, "PBEsol against r²SCAN": {"on_each_member's_sign": {"agree": 2, "disagree": 0}, "on_each_pair's_order": {"agree": 1, "disagree": 0}, "mean_difference": 0.06, "mean_absolute_difference_as_percent_of_the_mean_size": 5.7, "mean_absolute_difference_in_changes_between_members_as_percent_of_their_mean_size": 44.4}, "RPBE against r²SCAN": {"on_each_member's_sign": {"agree": 2, "disagree": 0}, "on_each_pair's_order": {"agree": 0, "disagree": 0, "too_close_to_tell": 1}, "mean_difference": 0.01, "mean_absolute_difference_as_percent_of_the_mean_size": 2.9, "mean_absolute_difference_in_changes_between_members_as_percent_of_their_mean_size": 66.7}, "PBEsol+SOC against r²SCAN": {"on_each_member's_sign": {"agree": 2, "disagree": 0}, "on_each_pair's_order": {"agree": 0, "disagree": 0, "too_close_to_tell": 1}, "mean_difference": -0.085, "mean_absolute_difference_as_percent_of_the_mean_size": 8.1, "mean_absolute_difference_in_changes_between_members_as_percent_of_their_mean_size": 111.1}}}, {"quantity": "the adsorption energy over half a molecule, in eV", "methods_and_checks": ["Plane-wave DFT in VASP, for perfect, free-standing cuts through the crystal, relaxed in r²SCAN, and scaled to each other method's lattice. The cover has one atom in every 2 repeats of the bare film, or 7.0 per nm². It's perfectly ordered, so it changes the bands but scatters nothing. Its atoms lie 3.2 Å apart, in rows that are 4.5 Å apart and run at 55° to [1-1-1] and 0° to [001]. PBEsol+SOC has spin–orbit coupling. Sizes are nominal. The ballistic conductance counts the open channels at 300 K, and isn't a resistivity. It hasn't been checked against measurements."], "members": [{"member": "0.67 nm, of W6H", "r²SCAN": -0.86, "PBEsol": -0.95, "RPBE": -0.67}, {"member": "1.12 nm, of W10H", "r²SCAN": -0.82, "PBEsol": -0.91, "RPBE": -0.63}], "agreement": {"margin": 0.03, "all methods": {"on_each_member's_sign": {"agree": 2, "disagree": 0}, "on_each_pair's_order": {"agree": 1, "disagree": 0}}, "PBEsol against r²SCAN": {"on_each_member's_sign": {"agree": 2, "disagree": 0}, "on_each_pair's_order": {"agree": 1, "disagree": 0}, "mean_difference": -0.09, "mean_absolute_difference_as_percent_of_the_mean_size": 10.7, "mean_absolute_difference_in_changes_between_members_as_percent_of_their_mean_size": 0.0}, "RPBE against r²SCAN": {"on_each_member's_sign": {"agree": 2, "disagree": 0}, "on_each_pair's_order": {"agree": 1, "disagree": 0}, "mean_difference": 0.19, "mean_absolute_difference_as_percent_of_the_mean_size": 22.6, "mean_absolute_difference_in_changes_between_members_as_percent_of_their_mean_size": 0.0}}}]}